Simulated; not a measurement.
{"material": "I4/mmm Ba₃In₂O₆(001) on C2/c Li₃TaO₄(001)", "family": "junctions of semiconductors and insulators", "design": {"substrate": "Li3TaO4", "film": "Ba3In2O6", "fit": 1}, "method": "One abrupt interface between two stoichiometric slabs in vacuum, at 0 K, with the film strained to the substrate. Indices are on the axes of each space group's standard setting. Each crystal was relaxed beforehand in r²SCAN+rVV10 in VASP. The learned potential PET-MAD ranked its faces and endings, and with D3 chose the arrangement, and but for magnetic metals and some other magnets set the film's thinning and inner displacements and each slab's far face, which DFT holds as they are. r²SCAN+rVV10 in our DFT code (PAW, 480 eV, dipole correction) relaxed up to 6 Å on each side of the interface, and the same atoms of each slab alone, for up to three pairs of endings. The values are those of the pair with the highest work of separation less the cost of its two cuts, which is the potential's less what the bare slabs gain in DFT. Band edges are those of the unstrained bulk crystals in HSE06, plus any spin–orbit shift from r²SCAN in VASP, lined up by the atoms' potentials in each slab's middle, and followed to the interface along any field there.", "check_against_measurements": {"summary": "The valence offsets were compared with published measurements on 103 pairs, whatever face was measured, and the conduction offsets on 40, many of them derived from measured gaps. They were 0.91 and 0.93 eV off (root mean square). Half of the valence offsets were within 0.38 eV, but 19 missed by over 1 eV, and the worst by 3.9 eV. Sorted afterwards, those with a face that is said to be made neutral by a partly filled plane, or with a warning of a field, did no better than predicting no change, and those with a gap of over 6 eV were about 1.2 eV off. The work and the dipole are unchecked. About a fifth of the library was added after this comparison: most of its magnets, ordered alloys and semimetals, every crystal of over 24 atoms, and those with Pr, Nd or a noble gas.", "properties": {"valence offset": {"bar": "missed, with a mean error in a change of 0.92 eV, against a bar of 0.35 and 1.76 for predicting no change", "least_change_taken_as_resolved": "0.95 eV"}, "conduction offset": {"bar": "missed, with a mean error in a change of 0.70 eV, against a bar of 0.35 and 1.42 for predicting no change", "least_change_taken_as_resolved": "0.95 eV"}}}, "known_limit": "Our DFT code often warns that a k-mesh, which is shifted off Γ, lacks the crystal's symmetry. For 107 bulk crystals with that warning, the HSE06 gaps were within 0.1 eV of VASP's. Its effect on the slabs is untested.", "warnings": ["Only those faces of Li₃TaO₄ that have small cells were tried, so it may have one of lower energy.", "Nothing tests how far the two crystals would react in time, or whether this interface could be grown. Other faces, endings or oxygen contents can give very different values."], "substrate": {"formula": "Li3TaO4", "space_group": "C2/c", "lattice_lengths_A": [8.431, 8.459, 9.246], "face": "(001)", "cells_in_the_ending": 1, "outer_planes_before_relaxing": "Li₃TaO₄, Li₃TaO₄ at 2.2 Å", "on_the_relaxed_bare_face": "each element's outermost atom lies at a depth of 0.0 Å for O, 0.2 Å for Li and 0.5 Å for Ta", "hse06_gap_eV": 6.16, "r2scan_rvv10_gap_without_spin_orbit_coupling_eV": 5.12, "spin_orbit_coupling_included": true, "bare_ionisation_energy_eV": 7.77, "bare_electron_affinity_eV": 1.61}, "film": {"formula": "Ba3In2O6", "space_group": "I4/mmm", "lattice_lengths_A": [4.193, 4.193, 21.545], "face": "(001)", "cells_in_the_ending": 1, "outer_planes_before_relaxing": "O, Ba at 0.3 Å, In at 2.1 Å, O₂ at 2.5 Å", "on_the_relaxed_bare_face": "each element's outermost atom lies at a depth of 0.0 Å for O, 0.3 Å for Ba and 2.0 Å for In", "note": "The lattice lengths are the unstrained crystal's, and the bare levels the strained film's.", "hse06_gap_eV": 2.12, "r2scan_rvv10_gap_without_spin_orbit_coupling_eV": 1.33, "spin_orbit_coupling_included": true, "bare_ionisation_energy_eV": 5.04, "bare_electron_affinity_eV": 2.92}, "fit": "2 cells of Ba₃In₂O₆(001) on 1 of Li₃TaO₄(001), with [110] along [1-10], in 35.7 Å² and 146 atoms; the film is strained by +0.9% and +0.5% in the plane and −0.4% along its normal", "values": {"valence_offset_eV": 1.13, "conduction_offset_eV": -2.91, "work_of_separation_J_per_m2": 1.57, "shortest_distance_across_A": 1.89, "interface_dipole_eV": -1.6, "alignment": "straddling (type I), with the lower conduction edge in Ba₃In₂O₆ and the higher valence edge in Ba₃In₂O₆"}, "standard_errors": {"work_of_separation_J_per_m2": 0.01, "valence_offset_eV": 0.01, "conduction_offset_eV": 0.01, "interface_dipole_eV": 0.04}, "definitions": {"valence_offset_eV": "The film's valence edge less the substrate's.", "conduction_offset_eV": "The film's conduction edge less the substrate's.", "work_of_separation_J_per_m2": "The energy to part the interface into two relaxed slabs, with the film still strained.", "shortest_distance_across_A": "The shortest distance between an atom of the substrate and one of the film.", "interface_dipole_eV": "How far joining raises the film's levels against the substrate's, from where a common vacuum level puts them.", "standard_errors": "Rough allowances for tied endings, a field in a slab, charge in r²SCAN's bands or a semimetal's gap on the k-mesh. They aren't statistical, and leave out the method's own error."}, "search": ["the learned potential PET-MAD, with D3's dispersion, relaxed 32 placings of 2 pairs of endings, and has a work of separation of 1.69 J/m² for this one", "Li₃TaO₄ ends, before relaxing and in one cell of its face, in Li₃TaO₄, Li₃TaO₄ at 2.2 Å", "Ba₃In₂O₆ ends, before relaxing and in one cell of its face, in O, Ba at 0.3 Å, In at 2.1 Å, O₂ at 2.5 Å"], "other_endings": ["in the same DFT with Li₃TaO₄ ending in Li₃TaO₄, Li₃TaO₄ at 2.1 Å, which ranks 0.01 J/m² behind: valence offset +1.10 eV, conduction offset −2.94 eV, dipole −1.53 eV and work of separation 1.56 J/m², with a bare ionisation energy of 7.67 eV for Li₃TaO₄ and O–Li nearest across (its joined cell's furthest atom, of Li, moved 0.58 Å)", "another pair of endings ties with the first, in this ranking or in the potential's alone, so its values could have come first"], "bonding": "shortest distance across 1.89 Å (O–Li, the film's atom first); contacts within 1.17 times their covalent radii and 0.7 Å of both atoms' shortest: O–Li 2.8 per nm² at 1.89 Å, O–Ta 2.8 per nm² at 2.01 Å, Ba–Li 5.6 per nm² at 2.82–2.92 Å, Ba–O 14.0 per nm² at 2.90–3.20 Å", "structure": {"cell_A": [[5.971, 0.0, 0.0], [-0.02, 5.971, 0.0], [0.0, 0.0, 64.8]], "symbols": "Li O O Li Ta O Li O O Li O Ta Li O O Li Li O O Li Ta O Li O O Li O Ta Li O O Li Li O O Li Ta O Li O O Li O Ta Li O O Li Li O O Li Ta O Li O O Li O Ta Li O O Li Li O O Li Ta O Li O O Li O Ta Li O O Li O Ba In O O Ba O O In Ba O O Ba In O O Ba O O In Ba O O Ba In O O Ba O O In Ba O O Ba In O O Ba O O In Ba O O Ba In O O Ba O O In Ba O O Ba In O O Ba O O In Ba O", "substrate_atoms": 80, "positions_from_the_learned_potential_A": [[0.89, 2.08, 7.1], [2.51, 0.97, 6.94], [5.02, 3.64, 6.9], [0.33, 5.12, 7.18], [3.94, 2.14, 7.37], [5.27, 0.81, 7.31], [3.65, 5.22, 7.15], [2.32, 3.66, 7.39], [3.72, 2.32, 9.25], [2.14, 0.74, 9.22], [0.76, 5.15, 9.24], [2.02, 3.76, 9.28], [5.52, 0.72, 9.32], [0.84, 2.29, 9.38], [3.63, 5.14, 9.41], [5.2, 3.75, 9.47], [3.7, 2.26, 11.32], [2.34, 3.82, 11.28], [5.17, 0.67, 11.32], [0.76, 2.0, 11.37], [3.71, 5.43, 11.38], [2.32, 0.7, 11.44], [0.73, 5.32, 11.49], [5.14, 3.83, 11.48], [3.8, 5.13, 13.34], [2.24, 3.65, 13.35], [0.67, 2.3, 13.38], [5.22, 3.53, 13.43], [2.23, 1.01, 13.44], [3.79, 2.3, 13.49], [0.64, 5.15, 13.53], [5.23, 0.73, 13.53], [3.73, 5.22, 15.39], [5.3, 3.83, 15.4], [2.18, 0.68, 15.44], [3.47, 2.25, 15.49], [0.94, 5.23, 15.5], [2.18, 3.81, 15.54], [0.83, 2.24, 15.58], [5.33, 0.67, 15.59], [0.63, 5.31, 17.46], [5.13, 3.74, 17.47], [3.78, 2.17, 17.5], [5.02, 0.75, 17.55], [2.48, 3.73, 17.55], [3.77, 5.29, 17.6], [0.66, 2.15, 17.64], [2.22, 0.76, 17.65], [0.72, 5.24, 19.51], [5.32, 0.83, 19.51], [2.16, 3.68, 19.55], [3.73, 4.97, 19.6], [0.74, 2.44, 19.61], [5.29, 3.68, 19.66], [3.72, 2.33, 19.69], [2.16, 0.85, 19.7], [0.82, 2.14, 21.56], [5.23, 0.66, 21.63], [3.64, 5.27, 21.6], [2.25, 0.54, 21.65], [5.2, 3.97, 21.69], [0.8, 5.28, 21.72], [3.62, 2.13, 21.8], [2.26, 3.71, 21.79], [0.76, 2.39, 23.66], [2.25, 0.83, 23.6], [5.15, 3.62, 23.65], [0.6, 5.32, 23.71], [3.9, 2.19, 23.79], [5.15, 0.78, 23.81], [3.8, 5.16, 23.87], [2.37, 3.65, 23.91], [3.5, 2.08, 25.72], [1.74, 0.96, 25.37], [0.98, 5.25, 25.86], [2.24, 3.8, 25.99], [5.09, 0.61, 26.17], [0.76, 2.5, 25.91], [3.86, 4.88, 25.99], [5.49, 3.99, 25.44], [5.27, 0.68, 57.9], [5.26, 3.66, 57.57], [5.27, 0.68, 55.85], [3.77, 2.17, 55.46], [0.79, 2.17, 55.45], [5.26, 3.66, 53.65], [3.77, 2.17, 51.84], [0.78, 2.17, 51.85], [5.27, 0.67, 51.46], [5.26, 3.66, 49.72], [5.27, 0.67, 49.38], [5.26, 3.66, 47.19], [5.27, 0.68, 46.84], [5.26, 3.66, 45.11], [0.78, 2.17, 44.73], [3.77, 2.17, 44.72], [5.27, 0.67, 42.92], [0.78, 2.17, 41.11], [3.77, 2.17, 41.12], [5.26, 3.66, 40.73], [5.27, 0.68, 39.0], [5.26, 3.66, 38.66], [5.27, 0.68, 36.46], [5.26, 3.66, 36.12], [5.27, 0.68, 34.38], [3.77, 2.17, 34.0], [0.79, 2.17, 33.99], [5.26, 3.66, 32.21], [3.76, 2.18, 30.42], [0.8, 2.17, 30.39], [5.28, 0.67, 30.03], [5.25, 3.56, 28.23], [5.09, 0.85, 28.03], [2.27, 3.67, 57.9], [2.29, 0.67, 57.57], [2.27, 3.66, 55.85], [0.77, 5.15, 55.46], [3.76, 5.16, 55.45], [2.28, 0.67, 53.65], [0.77, 5.15, 51.84], [3.76, 5.15, 51.85], [2.27, 3.66, 51.46], [2.28, 0.68, 49.72], [2.27, 3.66, 49.38], [2.28, 0.68, 47.19], [2.27, 3.66, 46.84], [2.28, 0.68, 45.11], [3.76, 5.15, 44.73], [0.78, 5.15, 44.72], [2.27, 3.66, 42.92], [3.76, 5.15, 41.11], [0.77, 5.15, 41.12], [2.28, 0.67, 40.73], [2.27, 3.66, 39.0], [2.28, 0.67, 38.66], [2.27, 3.66, 36.46], [2.28, 0.68, 36.12], [2.27, 3.66, 34.38], [0.77, 5.15, 34.0], [3.76, 5.15, 33.99], [2.28, 0.68, 32.21], [0.78, 5.14, 30.31], [3.75, 5.16, 30.4], [2.28, 3.66, 30.09], [2.37, 0.69, 28.23], [2.32, 3.63, 27.96]], "relaxed_positions_A": [[0.89, 2.08, 7.1], [2.51, 0.97, 6.94], [5.02, 3.64, 6.9], [0.33, 5.12, 7.18], [3.94, 2.14, 7.37], [5.27, 0.81, 7.31], [3.65, 5.22, 7.15], [2.32, 3.66, 7.39], [3.72, 2.32, 9.25], [2.14, 0.74, 9.22], [0.76, 5.15, 9.24], [2.02, 3.76, 9.28], [5.52, 0.72, 9.32], [0.84, 2.29, 9.38], [3.63, 5.14, 9.41], [5.2, 3.75, 9.47], [3.7, 2.26, 11.32], [2.34, 3.82, 11.28], [5.17, 0.67, 11.32], [0.76, 2.0, 11.37], [3.71, 5.43, 11.38], [2.32, 0.7, 11.44], [0.73, 5.32, 11.49], [5.14, 3.83, 11.48], [3.8, 5.13, 13.34], [2.24, 3.65, 13.35], [0.67, 2.3, 13.38], [5.22, 3.53, 13.43], [2.23, 1.01, 13.44], [3.79, 2.3, 13.49], [0.64, 5.15, 13.53], [5.23, 0.73, 13.53], [3.73, 5.22, 15.39], [5.3, 3.83, 15.4], [2.18, 0.68, 15.44], [3.47, 2.25, 15.49], [0.94, 5.23, 15.5], [2.18, 3.81, 15.54], [0.83, 2.24, 15.58], [5.33, 0.67, 15.59], [0.63, 5.31, 17.46], [5.13, 3.74, 17.47], [3.78, 2.17, 17.5], [5.02, 0.75, 17.55], [2.48, 3.73, 17.55], [3.77, 5.29, 17.6], [0.66, 2.15, 17.64], [2.22, 0.76, 17.65], [0.72, 5.24, 19.51], [5.32, 0.83, 19.51], [2.16, 3.68, 19.55], [3.73, 4.97, 19.6], [0.74, 2.44, 19.61], [5.29, 3.68, 19.66], [3.72, 2.33, 19.69], [2.16, 0.85, 19.7], [0.82, 2.14, 21.57], [5.23, 0.66, 21.61], [3.64, 5.27, 21.62], [2.24, 0.54, 21.65], [5.2, 3.97, 21.69], [0.8, 5.28, 21.72], [3.62, 2.13, 21.81], [2.26, 3.71, 21.78], [0.76, 2.39, 23.63], [2.25, 0.83, 23.61], [5.15, 3.62, 23.67], [0.6, 5.32, 23.71], [3.9, 2.18, 23.8], [5.15, 0.77, 23.83], [3.79, 5.15, 23.85], [2.37, 3.65, 23.94], [3.48, 2.07, 25.74], [1.72, 0.96, 25.37], [0.99, 5.25, 25.9], [2.24, 3.8, 25.99], [5.09, 0.61, 26.18], [0.76, 2.5, 25.96], [3.87, 4.86, 26.03], [5.49, 3.99, 25.45], [5.27, 0.68, 57.91], [5.26, 3.66, 57.59], [5.27, 0.68, 55.86], [3.77, 2.17, 55.47], [0.79, 2.17, 55.46], [5.26, 3.66, 53.67], [3.77, 2.17, 51.86], [0.79, 2.16, 51.86], [5.27, 0.67, 51.47], [5.26, 3.66, 49.74], [5.27, 0.67, 49.4], [5.26, 3.66, 47.2], [5.27, 0.67, 46.86], [5.26, 3.66, 45.12], [0.79, 2.17, 44.74], [3.77, 2.16, 44.73], [5.27, 0.67, 42.93], [0.79, 2.17, 41.13], [3.77, 2.16, 41.14], [5.26, 3.66, 40.75], [5.27, 0.67, 39.01], [5.26, 3.66, 38.67], [5.27, 0.67, 36.47], [5.26, 3.66, 36.13], [5.27, 0.67, 34.39], [3.77, 2.17, 34.01], [0.79, 2.16, 34.0], [5.26, 3.66, 32.21], [3.77, 2.18, 30.46], [0.8, 2.16, 30.43], [5.28, 0.66, 30.05], [5.25, 3.55, 28.22], [5.08, 0.85, 28.06], [2.28, 3.67, 57.91], [2.29, 0.67, 57.59], [2.28, 3.66, 55.86], [0.78, 5.15, 55.47], [3.76, 5.15, 55.46], [2.28, 0.67, 53.67], [0.78, 5.15, 51.86], [3.76, 5.15, 51.86], [2.27, 3.66, 51.47], [2.28, 0.67, 49.74], [2.27, 3.66, 49.4], [2.28, 0.67, 47.2], [2.27, 3.66, 46.86], [2.28, 0.67, 45.12], [3.76, 5.15, 44.74], [0.78, 5.15, 44.73], [2.27, 3.66, 42.93], [3.76, 5.15, 41.13], [0.78, 5.15, 41.14], [2.28, 0.67, 40.75], [2.27, 3.66, 39.01], [2.28, 0.67, 38.67], [2.27, 3.66, 36.47], [2.28, 0.67, 36.13], [2.27, 3.66, 34.39], [0.78, 5.15, 34.01], [3.76, 5.15, 34.0], [2.28, 0.67, 32.21], [0.78, 5.13, 30.34], [3.75, 5.15, 30.44], [2.28, 3.65, 30.1], [2.38, 0.69, 28.2], [2.34, 3.61, 27.99]], "largest_force_eV_per_A": 0.023}, "run_times": ["structure search with the learned potential PET-MAD and D3 (146 atoms): 277 s on 16 vCPUs (AMD EPYC).", "r²SCAN+rVV10 potentials and edges of a bulk crystal in our DFT code, 2 runs (11 to 32 atoms): 12 to 25 s each on 16 vCPUs (AMD EPYC).", "HSE06 band edges of a bulk crystal in our DFT code (32 atoms): 13 s on 60 vCPUs (AMD EPYC).", "HSE06 band edges of a bulk crystal in our DFT code (11 atoms): 8 s on 16 vCPUs (AMD EPYC).", "r²SCAN+rVV10 relaxation of a slab in our DFT code, 5 runs (66 to 146 atoms): 71 to 779 s each on 16 vCPUs (AMD EPYC).", "r²SCAN+rVV10 single point of a slab in our DFT code, 5 runs (66 to 146 atoms): 37 to 365 s each on 16 vCPUs (AMD EPYC, Intel Xeon)."]}